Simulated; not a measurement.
{"title": "Electromigration: the electrons' wind on Si as it jumps into a vacancy of Pd2Si", "method": "Plane-wave PAW DFT, at 570 eV with a Fermi–Dirac smearing of 0.1 eV and no spin–orbit coupling, in a cell of 108 sites at the cold lattice. The functional is r²SCAN, and the jump's ends were shaken before they relaxed.", "host": {"formula": "Pd2Si", "structure": "Fe2P type", "space group": "P-62m (189)", "a, b and c in r²SCAN, Å": [6.471, 6.471, 3.502], "note": "In r²SCAN this crystal distorts easily beside a defect, by an amount that depends on the cell's shape."}, "jump": {"sites": "from the Si site 2c to another", "length, Å": 3.74, "in units of a, b and c": [0.33, 0.67, 0.0]}, "no result": "Beside the vacancy another atom leaves its site by over 1 Å, so this isn't one atom's jump.", "structures, in r²SCAN": {"crystal": {"primitive vectors, Å": [[0.0, 0.0, 3.502], [6.4713, 0.0, 0.0], [-3.2356, 5.6043, 0.0]], "atoms, Å": ["Si 0 3.7362 0", "Si 3.2356 1.8681 0", "Si 0 0 1.751", "Pd 4.7587 0 0", "Pd -2.3794 4.1212 0", "Pd 0.8563 1.4831 0", "Pd 2.5472 0 1.751", "Pd -1.2736 2.2059 1.751", "Pd 1.9621 3.3984 1.751"], "supercell, in primitive vectors": [[0, 2, 1], [0, -1, -2], [-4, 0, 0]]}, "the jump's two sites, Å": [[0.0, 3.7362, 0.0], [0.0, 7.4724, 0.0]]}, "run_times": ["r²SCAN relaxation of the perfect crystal (9 atoms): 19 s on 8 vCPUs (AMD EPYC).", "r²SCAN relaxations and nudged elastic band in the DFT code (107 atoms): 330 s on 16 vCPUs (AMD EPYC)."]}